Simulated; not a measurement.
{"material": "Pnma SrHfO₃(001) on P-4m2 HgCdTe₂(100) [zincblende (110)]", "family": "junctions of semiconductors and insulators", "design": {"substrate": "HgCdTe2", "film": "SrHfO3", "fit": 1}, "method": "One abrupt interface between two stoichiometric slabs in vacuum, at 0 K, with the film strained to the substrate. Indices are on the axes of each space group's standard setting. Each crystal was relaxed beforehand in r²SCAN+rVV10 in VASP. The learned potential PET-MAD ranked its faces and endings, and with D3 chose the arrangement, and but for magnetic metals and some other magnets set the film's thinning and inner displacements and each slab's far face, which DFT holds as they are. r²SCAN+rVV10 in our DFT code (PAW, 480 eV, dipole correction) relaxed up to 6 Å on each side of the interface, and the same atoms of each slab alone, for up to three pairs of endings. The values are those of the pair with the highest work of separation less the cost of its two cuts, which is the potential's less what the bare slabs gain in DFT. That pair's bare film is then compared, by its shape, with a table, made once beforehand, of the substrates that this library's calculations relaxed for the same cut of its face. Here the most like of them lies clearly above the lowest in a cell that tiles this one, of those with no more paired anions. So the film is also started from that lowest slab, strained to fit, and relaxed and run in the same way as the search's. It ends 0.14 J/m² lower, so the work of separation, the film's bare levels and the dipole are that film's. The field that carries the film's band edges to the interface in the joined cell is still fitted with the search's own film. Band edges are those of the unstrained bulk crystals in HSE06, plus any spin–orbit shift, lined up by the atoms' potentials in each slab's middle, and followed to the interface along any field there. The spin–orbit shifts of HgCdTe₂ are HSE06's own, on that build. They're how far the whole zone's edges move, against the mean potential, when the coupling is turned on. The spin–orbit shifts of SrHfO₃ are from r²SCAN in VASP.", "check_against_measurements": {"summary": "The valence offsets were compared with published measurements on 103 pairs, whatever face was measured, and the conduction offsets on 40, many of them derived from measured gaps. They were 0.91 and 0.93 eV off (root mean square). Half of the valence offsets were within 0.38 eV, but 19 missed by over 1 eV, and the worst by 3.9 eV. Sorted afterwards, those with a face that is said to be made neutral by a partly filled plane, or with a warning of a field, did no better than predicting no change, and those with a gap of over 6 eV were about 1.2 eV off. The work and the dipole are unchecked. About a fifth of the library was added after this comparison: most of its magnets, ordered alloys and semimetals, every crystal of over 24 atoms, and those with Pr, Nd or a noble gas.", "properties": {"valence offset": {"bar": "missed, with a mean error in a change of 0.92 eV, against a bar of 0.35 and 1.76 for predicting no change", "least_change_taken_as_resolved": "0.95 eV"}, "conduction offset": {"bar": "missed, with a mean error in a change of 0.70 eV, against a bar of 0.35 and 1.42 for predicting no change", "least_change_taken_as_resolved": "0.95 eV"}}}, "warnings": ["Under this face, HgCdTe₂'s ordered cell has planes with unlike shares of Hg and Cd, where a random alloy's are alike. So its bare levels and the values belong to this ordering and ending, and needn't be the alloy's.", "HgCdTe₂ is a small ordered cell, which stands for a crystal whose mixed atoms are usually disordered. Its gap and band edges may differ from a random one's by a few tenths of an eV.", "Nothing tests how far the two crystals would react in time, or whether this interface could be grown. Other faces, endings or oxygen contents can give very different values."], "caution": "Some of these results are doubtful; see the notes after them.", "substrate": {"formula": "HgCdTe2", "space_group": "P-4m2", "lattice_lengths_A": [4.609, 4.609, 6.555], "face": "(100)", "cells_in_the_ending": 1, "outer_planes_before_relaxing": "CdTe, HgTe at 2.3 Å", "on_the_relaxed_bare_face": "each element's outermost atom lies at a depth of 0.0 Å for Te, 0.8 Å for Cd and 2.4 Å for Hg", "hse06_gap_eV": 0.38, "r2scan_rvv10_gap_without_spin_orbit_coupling_eV": 0.29, "spin_orbit_coupling_included": true, "bare_ionisation_energy_eV": 5.05, "bare_electron_affinity_eV": 4.67}, "film": {"formula": "SrHfO3", "space_group": "Pnma", "lattice_lengths_A": [5.779, 8.146, 5.761], "face": "(001)", "cells_in_the_ending": 1, "outer_planes_before_relaxing": "O, O at 0.4 Å, O at 1.2 Å, Sr₂Hf₂ at 1.6 Å (the cut goes through a plane of O₂, and leaves it partly filled, with O)", "on_the_relaxed_bare_face": "each element's outermost atom lies at a depth of 0.0 Å for O, 0.7 Å for Sr and 1.0 Å for Hf", "note": "The lattice lengths are the unstrained crystal's, and the bare levels the strained film's.", "hse06_gap_eV": 5.74, "r2scan_rvv10_gap_without_spin_orbit_coupling_eV": 4.77, "spin_orbit_coupling_included": true, "bare_ionisation_energy_eV": 7.3, "bare_electron_affinity_eV": 1.56}, "fit": "2 cells of SrHfO₃(001) on 3 of HgCdTe₂(100), with [010] along [011], in 90.6 Å² and 200 atoms; the film is strained by −1.5% and −2.2% in the plane and +1.4% along its normal", "values": {"valence_offset_eV": -2.92, "conduction_offset_eV": 2.44, "work_of_separation_J_per_m2": 0.49, "shortest_distance_across_A": 2.21, "interface_dipole_eV": null, "alignment": "straddling (type I), with the lower conduction edge in HgCdTe₂ and the higher valence edge in HgCdTe₂"}, "standard_errors": {"valence_offset_eV": 0.16, "conduction_offset_eV": 0.16, "interface_dipole_eV": null}, "definitions": {"valence_offset_eV": "The film's valence edge less the substrate's.", "conduction_offset_eV": "The film's conduction edge less the substrate's.", "work_of_separation_J_per_m2": "The energy to part the interface into two relaxed slabs, with the film still strained.", "shortest_distance_across_A": "The shortest distance between an atom of the substrate and one of the film.", "interface_dipole_eV": "How far joining raises the film's levels against the substrate's, from where a common vacuum level puts them.", "standard_errors": "Rough allowances for tied endings or joined cells, a field in a slab, charge in r²SCAN's bands or a semimetal's gap on the k-mesh. They aren't statistical, and leave out the method's own error."}, "search": ["the learned potential PET-MAD, with D3's dispersion, relaxed 64 placings of 4 pairs of endings, and has a work of separation of 0.64 J/m² for this one, against its own bare slabs", "HgCdTe₂ ends, before relaxing and in one cell of its face, in CdTe, HgTe at 2.3 Å", "SrHfO₃ ends, before relaxing and in one cell of its face, in O, O at 0.4 Å, O at 1.2 Å, Sr₂Hf₂ at 1.6 Å (the cut goes through a plane of O₂, and leaves it partly filled, with O)", "HgCdTe₂'s indices are on its ordered cell's axes, and its (100) is the (110) face of its parent zincblende"], "other_endings": ["with SrHfO₃ ending in O₂, O at 0.9 Å, Sr₂Hf₂ at 1.3 Å, O at 1.7 Å, the search's own cells rank 0.00 J/m² behind in the same DFT, and that pair was taken no further", "with HgCdTe₂ ending in HgTe, CdTe at 2.3 Å and SrHfO₃ ending in O₂, O at 0.9 Å, Sr₂Hf₂ at 1.3 Å, O at 1.7 Å, the search's own cells rank 0.13 J/m² behind in the same DFT, and that pair was taken no further", "another pair of endings ties with the first, in this ranking or in the potential's alone, so its values could have come first"], "bonding": "shortest distance across 2.21 Å (O–Cd, the film's atom first); contacts within 1.17 times their covalent radii and 0.7 Å of both atoms' shortest: O–Cd 3.3 per nm² at 2.21–2.26 Å, Hf–Te 2.2 per nm² at 3.20–3.21 Å, Sr–Te 4.4 per nm² at 3.38–3.80 Å", "structure": {"cell_A": [[4.609, 6.555, 0.0], [-9.218, 6.555, 0.0], [0.0, 0.0, 56.0]], "symbols": "Hg Te Cd Te Hg Te Cd Te Hg Te Cd Te Hg Te Cd Te Hg Te Cd Te Hg Te Cd Te Hg Te Cd Te Hg Te Cd Te Hg Te Cd Te Hg Te Cd Te Hg Te Cd Te Hg Te Cd Te Hg Te Cd Te Hg Te Cd Te Hg Te Cd Te O O O Sr Hf Hf Sr O O O O O O Sr Hf Hf Sr O O O O O O Sr Hf Hf Sr O O O O O O Sr Hf Hf Sr O O O O O O Sr Hf Hf Sr O O O O O O Sr Hf Hf Sr O O O O O O Sr Hf Hf Sr O O O O O O Sr Hf Hf Sr O O O O O O Sr Hf Hf Sr O O O O O O Sr Hf Hf Sr O O O O O O Sr Hf Hf Sr O O O O O O Sr Hf Hf Sr O O O O O O Sr Hf Hf Sr O O O O O O Sr Hf Hf Sr O O O", "substrate_atoms": 60, "positions_from_the_learned_potential_A": [[-4.61, 6.11, 7.56], [-2.31, 11.33, 6.76], [-2.3, 9.91, 9.2], [-4.61, 8.26, 9.3], [-4.61, 6.56, 11.58], [-2.3, 11.46, 11.58], [-2.3, 9.83, 13.88], [-4.61, 8.2, 13.88], [-4.61, 6.56, 16.19], [-2.3, 11.46, 16.19], [-2.3, 9.83, 18.49], [-4.61, 8.2, 18.49], [-4.61, 6.56, 20.8], [-2.3, 11.46, 20.8], [-2.3, 9.83, 23.1], [-4.61, 8.2, 23.1], [-4.35, 6.61, 25.47], [-6.85, 5.18, 25.16], [-2.48, 10.37, 27.5], [-4.4, 8.28, 27.76], [-4.61, 12.66, 7.56], [2.3, 4.78, 6.76], [2.31, 3.36, 9.2], [0.0, 1.7, 9.3], [0.0, 0.0, 11.58], [2.3, 4.91, 11.58], [-6.91, 9.83, 13.88], [-0.0, 1.65, 13.88], [0.0, 0.0, 16.19], [2.3, 4.91, 16.19], [-6.91, 9.83, 18.49], [-0.0, 1.65, 18.49], [0.0, 0.0, 20.8], [2.3, 4.91, 20.8], [-6.91, 9.83, 23.1], [-0.0, 1.65, 23.1], [4.42, 6.31, 25.19], [2.07, 4.86, 25.45], [-6.95, 9.47, 27.44], [0.09, 1.07, 27.75], [-0.0, 6.11, 7.56], [-2.31, 4.78, 6.76], [-2.3, 3.36, 9.2], [0.0, 8.26, 9.3], [0.0, 6.56, 11.58], [-2.3, 4.91, 11.58], [-2.3, 3.28, 13.88], [0.0, 8.2, 13.88], [0.0, 6.56, 16.19], [-2.3, 4.91, 16.19], [-2.3, 3.28, 18.49], [0.0, 8.2, 18.49], [0.0, 6.56, 20.8], [-2.3, 4.91, 20.8], [-2.3, 3.28, 23.1], [0.0, 8.2, 23.1], [-0.3, 6.66, 25.43], [-2.27, 4.71, 25.56], [-2.28, 2.58, 27.5], [-0.33, 8.51, 27.49], [-8.71, 6.51, 49.24], [-4.97, 8.58, 49.15], [-2.3, 9.26, 48.64], [-6.86, 7.59, 48.18], [-5.5, 4.08, 48.21], [-3.55, 7.74, 48.14], [-4.49, 10.84, 48.33], [0.1, 2.62, 48.06], [-6.54, 10.12, 46.97], [4.39, 6.49, 46.61], [-4.21, 8.39, 46.41], [-2.38, 11.5, 46.79], [-6.84, 7.55, 45.68], [2.41, 5.94, 45.24], [-8.0, 5.92, 45.27], [-5.75, 9.24, 45.28], [-4.63, 5.97, 45.3], [-4.55, 10.83, 44.83], [2.03, 3.33, 43.97], [0.08, 0.55, 43.97], [-4.88, 8.25, 43.62], [-6.83, 5.46, 43.63], [-2.33, 9.26, 42.77], [-6.96, 7.64, 42.35], [-5.71, 4.29, 42.34], [-3.41, 7.57, 42.34], [-4.46, 10.78, 42.32], [0.12, 2.6, 41.91], [-6.54, 10.17, 41.05], [-4.59, 12.96, 41.05], [-4.24, 8.53, 40.7], [-2.29, 11.32, 40.7], [-6.79, 7.52, 39.85], [2.45, 5.87, 39.43], [-8.02, 5.93, 39.42], [-5.71, 9.21, 39.42], [-4.66, 6.0, 39.4], [-4.63, 10.9, 38.99], [2.03, 3.33, 38.13], [0.08, 0.55, 38.13], [-4.88, 8.25, 37.78], [-6.83, 5.46, 37.78], [-2.33, 9.26, 36.92], [-6.96, 7.64, 36.51], [-5.71, 4.29, 36.49], [-3.41, 7.57, 36.49], [-4.46, 10.78, 36.48], [0.12, 2.6, 36.06], [-6.54, 10.17, 35.21], [-4.59, 12.96, 35.21], [-4.25, 8.52, 34.84], [-2.32, 11.33, 34.89], [-6.87, 7.56, 33.97], [2.41, 5.9, 33.58], [-8.03, 5.92, 33.54], [-5.67, 9.18, 33.54], [-4.65, 5.92, 33.56], [-4.62, 10.9, 33.12], [2.02, 3.54, 32.48], [-8.88, 6.9, 31.89], [-4.91, 8.33, 31.82], [-6.64, 5.24, 32.17], [-2.2, 9.1, 30.93], [-6.79, 7.42, 30.36], [-5.8, 4.31, 30.68], [-3.26, 7.36, 30.59], [-4.57, 10.77, 30.58], [-0.12, 2.89, 30.57], [-6.64, 9.85, 29.6], [-2.58, 11.53, 29.39], [-4.1, 3.23, 49.24], [-0.36, 5.31, 49.15], [2.31, 5.98, 48.64], [-2.25, 4.31, 48.18], [-0.89, 0.8, 48.21], [1.06, 4.46, 48.14], [0.12, 7.56, 48.33], [-4.51, 5.9, 48.06], [-1.93, 6.84, 46.97], [-0.22, 9.77, 46.61], [0.4, 5.11, 46.41], [2.23, 8.23, 46.79], [-2.23, 4.27, 45.68], [-2.2, 9.22, 45.24], [-3.39, 2.64, 45.27], [-1.14, 5.96, 45.28], [-0.02, 2.69, 45.3], [0.06, 7.56, 44.83], [-2.57, 6.61, 43.97], [-4.53, 3.82, 43.97], [-0.27, 4.97, 43.62], [-2.22, 2.19, 43.63], [2.28, 5.98, 42.77], [-2.35, 4.36, 42.35], [-1.1, 1.02, 42.34], [1.2, 4.3, 42.34], [0.15, 7.5, 42.32], [-4.49, 5.88, 41.91], [-1.93, 6.9, 41.05], [0.02, 9.68, 41.05], [0.37, 5.26, 40.7], [2.32, 8.05, 40.7], [-2.18, 4.24, 39.85], [-2.16, 9.14, 39.43], [-3.41, 2.66, 39.42], [-1.1, 5.93, 39.42], [-0.05, 2.72, 39.4], [-0.02, 7.62, 38.99], [-2.57, 6.61, 38.13], [-4.53, 3.82, 38.13], [-0.27, 4.97, 37.78], [-2.22, 2.19, 37.78], [2.28, 5.98, 36.92], [-2.35, 4.36, 36.51], [-1.1, 1.02, 36.49], [1.2, 4.3, 36.49], [0.15, 7.5, 36.48], [-4.49, 5.88, 36.06], [-1.93, 6.9, 35.21], [0.02, 9.68, 35.21], [0.36, 5.26, 34.87], [2.22, 8.01, 34.99], [-2.15, 4.21, 33.92], [-2.19, 9.14, 33.53], [-3.41, 2.61, 33.61], [-1.1, 5.95, 33.58], [0.01, 2.65, 33.58], [-0.1, 7.68, 33.21], [-2.67, 6.67, 32.42], [-4.36, 3.62, 32.09], [-0.14, 5.25, 31.92], [-2.01, 1.75, 32.36], [2.4, 5.96, 30.7], [-2.24, 4.32, 30.8], [-1.19, 1.19, 30.62], [1.32, 4.22, 30.81], [0.07, 7.54, 30.66], [-4.55, 5.81, 30.31], [-1.82, 6.42, 29.77], [-2.63, 2.21, 29.72]], "relaxed_positions_A": [[-4.61, 6.11, 7.56], [-2.31, 11.33, 6.76], [-2.3, 9.91, 9.2], [-4.61, 8.26, 9.3], [-4.61, 6.56, 11.58], [-2.3, 11.46, 11.58], [-2.3, 9.83, 13.88], [-4.61, 8.2, 13.88], [-4.61, 6.56, 16.19], [-2.3, 11.46, 16.19], [-2.3, 9.83, 18.49], [-4.61, 8.2, 18.49], [-4.61, 6.56, 20.8], [-2.3, 11.46, 20.8], [-2.3, 9.83, 23.1], [-4.61, 8.2, 23.1], [-4.33, 6.61, 25.45], [-6.85, 5.2, 25.12], [-2.5, 10.42, 27.49], [-4.38, 8.28, 27.75], [-4.61, 12.66, 7.56], [2.3, 4.78, 6.76], [2.31, 3.36, 9.2], [0.0, 1.7, 9.3], [0.0, 0.0, 11.58], [2.3, 4.91, 11.58], [-6.91, 9.83, 13.88], [0.0, 1.65, 13.88], [0.0, 0.0, 16.19], [2.3, 4.91, 16.19], [-6.91, 9.83, 18.49], [0.0, 1.65, 18.49], [0.0, 0.0, 20.8], [2.3, 4.91, 20.8], [-6.91, 9.83, 23.1], [0.0, 1.65, 23.1], [4.4, 6.29, 25.17], [2.04, 4.87, 25.44], [-6.92, 9.49, 27.44], [0.12, 1.06, 27.73], [-0.0, 6.11, 7.56], [-2.31, 4.78, 6.76], [-2.3, 3.36, 9.2], [0.0, 8.26, 9.3], [0.0, 6.56, 11.58], [-2.3, 4.91, 11.58], [-2.3, 3.28, 13.88], [0.0, 8.2, 13.88], [0.0, 6.56, 16.19], [-2.3, 4.91, 16.19], [-2.3, 3.28, 18.49], [0.0, 8.2, 18.49], [0.0, 6.56, 20.8], [-2.3, 4.91, 20.8], [-2.3, 3.28, 23.1], [0.0, 8.2, 23.1], [-0.38, 6.67, 25.42], [-2.29, 4.69, 25.57], [-2.27, 2.49, 27.52], [-0.35, 8.53, 27.48], [-8.71, 6.51, 49.25], [-4.97, 8.58, 49.16], [-2.3, 9.26, 48.65], [-6.86, 7.59, 48.19], [-5.5, 4.08, 48.22], [-3.55, 7.74, 48.15], [-4.49, 10.84, 48.34], [0.1, 2.62, 48.07], [-6.54, 10.12, 46.98], [4.39, 6.49, 46.62], [-4.21, 8.39, 46.42], [-2.38, 11.5, 46.8], [-6.84, 7.55, 45.69], [2.41, 5.94, 45.25], [-8.0, 5.92, 45.28], [-5.75, 9.24, 45.29], [-4.63, 5.97, 45.31], [-4.55, 10.83, 44.84], [2.04, 3.33, 43.98], [0.08, 0.55, 43.98], [-4.88, 8.25, 43.64], [-6.83, 5.46, 43.64], [-2.33, 9.26, 42.78], [-6.96, 7.64, 42.36], [-5.71, 4.29, 42.35], [-3.41, 7.57, 42.35], [-4.46, 10.78, 42.33], [0.12, 2.6, 41.92], [-6.54, 10.17, 41.06], [-4.59, 12.96, 41.06], [-4.24, 8.53, 40.71], [-2.29, 11.32, 40.71], [-6.79, 7.52, 39.86], [2.45, 5.87, 39.44], [-8.02, 5.93, 39.43], [-5.71, 9.21, 39.43], [-4.66, 6.0, 39.41], [-4.63, 10.9, 39.0], [2.04, 3.33, 38.14], [0.08, 0.55, 38.14], [-4.88, 8.25, 37.79], [-6.83, 5.46, 37.8], [-2.33, 9.26, 36.94], [-6.96, 7.64, 36.52], [-5.71, 4.29, 36.51], [-3.41, 7.57, 36.51], [-4.46, 10.78, 36.49], [0.12, 2.6, 36.07], [-6.54, 10.17, 35.22], [-4.59, 12.96, 35.22], [-4.24, 8.51, 34.85], [-2.32, 11.33, 34.9], [-6.86, 7.56, 33.98], [2.41, 5.9, 33.58], [-8.03, 5.93, 33.56], [-5.67, 9.18, 33.56], [-4.64, 5.93, 33.58], [-4.62, 10.9, 33.13], [2.02, 3.52, 32.46], [-8.89, 6.91, 31.92], [-4.9, 8.33, 31.84], [-6.65, 5.25, 32.17], [-2.19, 9.11, 30.93], [-6.79, 7.43, 30.39], [-5.8, 4.32, 30.69], [-3.26, 7.37, 30.6], [-4.57, 10.78, 30.61], [-0.1, 2.87, 30.53], [-6.62, 9.86, 29.61], [-2.57, 11.54, 29.39], [-4.1, 3.23, 49.25], [-0.36, 5.31, 49.16], [2.31, 5.98, 48.65], [-2.25, 4.31, 48.19], [-0.89, 0.8, 48.22], [1.06, 4.46, 48.15], [0.12, 7.56, 48.34], [-4.51, 5.9, 48.07], [-1.93, 6.84, 46.98], [-0.22, 9.77, 46.62], [0.4, 5.11, 46.42], [2.23, 8.23, 46.8], [-2.23, 4.27, 45.69], [-2.2, 9.22, 45.25], [-3.39, 2.64, 45.28], [-1.14, 5.96, 45.29], [-0.02, 2.69, 45.31], [0.06, 7.56, 44.84], [-2.57, 6.61, 43.98], [-4.53, 3.82, 43.98], [-0.27, 4.97, 43.64], [-2.22, 2.19, 43.64], [2.28, 5.98, 42.78], [-2.35, 4.36, 42.36], [-1.1, 1.02, 42.35], [1.2, 4.3, 42.35], [0.15, 7.5, 42.33], [-4.49, 5.88, 41.92], [-1.93, 6.9, 41.06], [0.02, 9.68, 41.06], [0.37, 5.26, 40.71], [2.32, 8.05, 40.71], [-2.18, 4.24, 39.86], [-2.16, 9.14, 39.44], [-3.41, 2.66, 39.43], [-1.1, 5.93, 39.43], [-0.05, 2.72, 39.41], [-0.02, 7.62, 39.0], [-2.57, 6.61, 38.14], [-4.53, 3.82, 38.14], [-0.27, 4.97, 37.79], [-2.22, 2.19, 37.8], [2.28, 5.98, 36.94], [-2.35, 4.36, 36.52], [-1.1, 1.02, 36.51], [1.2, 4.3, 36.51], [0.15, 7.5, 36.49], [-4.49, 5.88, 36.07], [-1.93, 6.9, 35.22], [0.02, 9.68, 35.22], [0.36, 5.26, 34.87], [2.23, 8.02, 35.0], [-2.17, 4.23, 33.94], [-2.19, 9.14, 33.54], [-3.41, 2.61, 33.63], [-1.1, 5.95, 33.6], [0.01, 2.66, 33.6], [-0.09, 7.67, 33.22], [-2.66, 6.66, 32.42], [-4.37, 3.62, 32.09], [-0.14, 5.23, 31.94], [-2.01, 1.78, 32.36], [2.39, 5.96, 30.73], [-2.25, 4.33, 30.8], [-1.2, 1.19, 30.65], [1.31, 4.22, 30.81], [0.07, 7.53, 30.69], [-4.55, 5.83, 30.32], [-1.83, 6.43, 29.76], [-2.64, 2.2, 29.73]], "largest_force_eV_per_A": 0.059}, "notes_on_the_results": {"warnings": ["SrHfO₃'s bare levels, and so the dipole, are those of its partly filled plane, and may be far from a real surface's. So may the line-up, where the crystals hardly bond.", "Alone, the slab of SrHfO₃ has rearranged, moving an atom of O by 2.7 Å. Its bare levels are that slab's, and the work is measured against it.", "The joined cell is the search's own, and wasn't started again from the lower bare film, so it may not be the lowest. A lower one would have a higher work, and could have another line-up and dipole.", "The comparison with measurements had each search's own bare slabs and joined cell, so it doesn't test a work that is found this way.", "The comparison with measurements had no search of the whole zone, and took every spin–orbit shift from r²SCAN, so it doesn't test how the edges of HgCdTe₂ are found here."], "why_null": "Values of interface_dipole_eV that aren't known to be sound are left out."}, "run_times": ["structure search with the learned potential PET-MAD and D3 (200 atoms): 797 s on 16 vCPUs (AMD EPYC).", "r²SCAN+rVV10 potentials and edges of a bulk crystal in our DFT code, 2 runs (4 to 20 atoms): 4 to 13 s each on 16 vCPUs (AMD EPYC).", "HSE06 band edges of a bulk crystal in our DFT code (4 atoms): 8 s on 16 vCPUs (AMD EPYC).", "HSE06 band edges of a bulk crystal in our DFT code (20 atoms): 32 s on 60 vCPUs (AMD EPYC).", "r²SCAN+rVV10 relaxation of a slab in our DFT code, 7 runs (60 to 200 atoms): 64 to 2,067 s each on 16 vCPUs (AMD EPYC, Intel Xeon).", "r²SCAN+rVV10 single point of a slab in our DFT code, 7 runs (60 to 200 atoms): 82 to 1,107 s each on 16 vCPUs (AMD EPYC, Intel Xeon).", "r²SCAN+rVV10 relaxation of the film that starts from the table's slab in our DFT code (140 atoms): 188 s on 16 vCPUs (Intel Xeon).", "r²SCAN+rVV10 single point of the film that starts from the table's slab in our DFT code (140 atoms): 256 s on 16 vCPUs (Intel Xeon).", "HSE06 band edges of HgCdTe₂, at listed points and over the zone, in our DFT code (4 atoms): 13 s on 16 vCPUs (AMD EPYC).", "HSE06 band edges of HgCdTe₂ over the zone, without and with spin–orbit coupling, each started from r²SCAN, in our DFT code (4 atoms): 36 s on 16 vCPUs (Intel Xeon).", "HSE06 band edges of SrHfO₃, at listed points and over the zone, in our DFT code (20 atoms): 21 s on 16 vCPUs (AMD EPYC)."]}